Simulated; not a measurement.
{"subject": "Segregation of Si to the Σ3 (112)[1-10] symmetric tilt boundary of Cu (fcc)", "series": ["Guests at the Σ3 (112)[1-10] symmetric tilt boundary of Cu (fcc), in which the guest changes", "Si at the grain boundaries of Cu (fcc), in which the boundary changes", "Si at the Σ3 (112)[1-10] symmetric tilt boundary of fcc metals, in which the host changes"], "method": "Plane-wave PAW r²SCAN, at a cutoff of 450 eV, with no spin–orbit coupling, zero-point energy or entropy. The periodic cell has 232 sites and one guest for every 0.63 nm² of the boundary, 8.0 Å from its images. Its size is fixed, and its second boundary, whose atoms are held, is 21.3 Å away. The learned potential PET-MAD proposed forms at the boundary from 68 starts. r²SCAN relaxed 8 of those forms, mostly the likeliest to be lowest. The perfect crystal, in a cell of 108 sites, was searched likewise. The starts had the guest both on sites and in holes, and an atom that it replaces goes to the perfect crystal. A guest beside a vacancy wasn't tried, and a large one may lie lower there. Relaxations ran to 0.015 eV/Å, looser than the program's default, on 6 k-points with a Gaussian smearing of 0.25 eV. Each energy is a single point on 21 k-points, at a smearing of 0.15 eV, with a search for lower electronic states, extrapolated to no smearing. In those the program solves a few k-points and interpolates to the rest, which isn't its default, and the search's trials take a coarser mesh. The other cells' meshes are about as dense. The other methods are such single points on r²SCAN's lowest structures, scaled to their own volume of Cu: PBEsol (360 eV, lengths × 0.9964) and RPBE (360 eV, lengths × 1.0269). Neighbours are an element's atoms up to 1.25 times as far as its nearest. A segregation energy is a form's energy less that of the guest's lowest form in the perfect crystal, so a negative one means that the boundary binds it. Whether the guest would dissolve or precipitate isn't tested.", "known_errors": "In our tests on 14 cases in metals, twice the area moved the lowest segregation energy by 0.04 eV on average (6% of the mean size, and at most 0.20 eV), and the change in the work of separation by 0.05 eV on average (5% of the mean size, and at most 0.39 eV). Harder searches on other potentials found a form over 0.05 eV lower, in the bulk or at the boundary, in none of 40 random cases, and on the faces in 1 of 40.", "lab_check": "This sort missed its lab check, of segregation energies in metals. Differences between guests' enthalpies in one metal were off by 0.43 eV, or 139% of their measured size. The median of three of our higher-energy boundaries stood for a polycrystal. Ours is the lowest site's energy at 0 K, while a measurement is made hot, and averages over many sites.", "clean_boundary": {"method": "r²SCAN", "crystal": "fcc", "sigma": 3, "disorientation_deg": 60.0, "energy_J_m2": 0.657, "excess_volume_A": 0.1, "work_of_separation_J_m2": 2.94, "roomiest_hole_radius_A": 1.91, "roomiest_hole_radius_in_the_bulk_A": 1.79, "repeat_in_coincidence_cells": 1, "found_by": "A search of 1,000 trials on interatomic potentials, ranked by the learned PET-MAD, varied the grains' slide, the boundary's number of atoms and its repeat, at the crystal's composition. r²SCAN relaxed the lowest candidates, and this is the lowest of those that ended soundly, or the simplest that ties with it."}, "in_the_perfect_crystal": [{"form": "in place of Cu", "r²SCAN": {"site_without_the_guest": {"neighbours": "12 Cu at a mean 2.53 Å", "Voronoi_volume_A3": 11.4}, "guest_to_neighbours_A": {"Cu": [2.52, 2.52, 2.52, 2.52, 2.52, 2.52, 2.52, 2.52, 2.52, 2.52, 2.52, 2.52]}, "guest_Voronoi_volume_A3": 11.3, "largest_move_of_the_host_A": 0.02, "guest_Bader_charge_e": 0.1}}], "at_the_boundary": [{"form": "in place of Cu, 0.9 Å from the plane (the tightest site)", "such_places_per_nm2": 6.39, "r²SCAN": {"site_without_the_guest": {"neighbours": "12 Cu at a mean 2.51 Å", "Voronoi_volume_A3": 11.0}, "guest_to_neighbours_A": {"Cu": [2.4, 2.4, 2.42, 2.42, 2.43, 2.44, 2.46, 2.46, 2.48, 2.54, 2.54]}, "guest_Voronoi_volume_A3": 10.8, "largest_move_of_the_host_A": 0.11, "guest_Bader_charge_e": 0.16, "segregation_energy_eV": -0.16}}, {"form": "in place of Cu, 3.0 Å from the plane", "such_places_per_nm2": 6.39, "r²SCAN": {"site_without_the_guest": {"neighbours": "11 Cu at a mean 2.47 Å", "Voronoi_volume_A3": 11.0}, "guest_to_neighbours_A": {"Cu": [2.4, 2.4, 2.4, 2.41, 2.43, 2.44, 2.45, 2.48, 2.48, 2.53, 2.54]}, "guest_Voronoi_volume_A3": 10.8, "largest_move_of_the_host_A": 0.16, "guest_Bader_charge_e": 0.17, "segregation_energy_eV": -0.11}}, {"form": "in place of Cu, 1.1 Å from the plane", "such_places_per_nm2": 6.39, "r²SCAN": {"site_without_the_guest": {"neighbours": "11 Cu at a mean 2.50 Å", "Voronoi_volume_A3": 11.6}, "guest_to_neighbours_A": {"Cu": [2.43, 2.43, 2.45, 2.45, 2.46, 2.48, 2.49, 2.53, 2.53, 2.53, 2.56]}, "guest_Voronoi_volume_A3": 11.4, "largest_move_of_the_host_A": 0.1, "guest_Bader_charge_e": 0.13, "segregation_energy_eV": -0.09}}, {"form": "in place of Cu, on the plane", "such_places_per_nm2": 6.39, "r²SCAN": {"site_without_the_guest": {"neighbours": "11 Cu at a mean 2.51 Å", "Voronoi_volume_A3": 11.7}, "guest_to_neighbours_A": {"Cu": [2.39, 2.4, 2.47, 2.47, 2.51, 2.51, 2.53, 2.53, 2.54, 2.54, 2.56]}, "guest_Voronoi_volume_A3": 11.5, "largest_move_of_the_host_A": 0.11, "guest_Bader_charge_e": 0.15, "segregation_energy_eV": -0.05}}, {"form": "in place of Cu, 3.2 Å from the plane", "such_places_per_nm2": 6.39, "r²SCAN": {"site_without_the_guest": {"neighbours": "12 Cu at a mean 2.52 Å", "Voronoi_volume_A3": 11.3}, "guest_to_neighbours_A": {"Cu": [2.45, 2.45, 2.47, 2.48, 2.5, 2.5, 2.52, 2.52, 2.53, 2.53, 2.53, 2.72]}, "guest_Voronoi_volume_A3": 11.2, "largest_move_of_the_host_A": 0.12, "guest_Bader_charge_e": 0.11, "segregation_energy_eV": -0.04}}, {"form": "in place of Cu, 2.5 Å from the plane", "such_places_per_nm2": 6.39, "r²SCAN": {"site_without_the_guest": {"neighbours": "11 Cu at a mean 2.51 Å", "Voronoi_volume_A3": 11.7}, "guest_to_neighbours_A": {"Cu": [2.39, 2.43, 2.47, 2.48, 2.48, 2.52, 2.52, 2.52, 2.53, 2.57, 2.57]}, "guest_Voronoi_volume_A3": 11.5, "largest_move_of_the_host_A": 0.12, "guest_Bader_charge_e": 0.14, "segregation_energy_eV": -0.03}}, {"form": "in place of Cu, 1.6 Å from the plane (the roomiest site)", "such_places_per_nm2": 6.39, "r²SCAN": {"site_without_the_guest": {"neighbours": "13 Cu at a mean 2.60 Å", "Voronoi_volume_A3": 12.1}, "guest_to_neighbours_A": {"Cu": [2.49, 2.49, 2.51, 2.51, 2.52, 2.52, 2.54, 2.54, 2.59, 2.59, 2.65, 2.99, 2.99]}, "guest_Voronoi_volume_A3": 12.0, "largest_move_of_the_host_A": 0.16, "guest_Bader_charge_e": 0.07, "segregation_energy_eV": 0.05}}], "lowest_form": {"segregation_energy_eV": {"r²SCAN": -0.16, "PBEsol": -0.15, "RPBE": -0.16}, "agreement": "The methods agree on the sign. In r²SCAN, PBEsol and RPBE the boundary binds the guest. They span 0.01 eV, or 6% of the largest."}, "cohesion": {"method": "The cell is parted at the weakest cut that was found for the clean boundary (others may be as weak) by 13 Å of vacuum, with a dipole correction, and relaxed. The change in the work of separation is the guest's energy on the faces less that in its lowest form at the boundary (Rice and Wang's measure), so a positive one strengthens it and a negative one embrittles it. This is ideal brittle parting, with no plasticity, and it matters only as far as the guest gathers there. r²SCAN relaxed 4 of the potential's forms on the faces.", "lab_check": "This sort passed its lab check, of the sign of a guest's effect on cohesion in metals. Most of those measurements are loose, and the size of the change is unchecked.", "with_the_guest_in_its_lowest_form_on_or_just_under_either_face": {"form": "in place of Cu, in the outermost plane of a face", "r²SCAN": {"site_without_the_guest": {"neighbours": "7 Cu at a mean 2.48 Å"}, "guest_to_neighbours_A": {"Cu": [2.4, 2.4, 2.45, 2.45, 2.45, 2.45, 2.46]}, "largest_move_of_the_host_A": 0.15, "guest_Bader_charge_e": 0.04, "change_in_work_function_eV": 0.11, "segregation_energy_eV": -0.42}, "change_in_work_of_separation_eV_per_guest": {"r²SCAN": -0.26, "PBEsol": -0.21, "RPBE": -0.1}, "at_this_coverage": {"r²SCAN": {"J_m2": -0.07, "percent_of_the_clean_work": -2.3}}, "agreement": "The methods agree on the sign. In r²SCAN, PBEsol and RPBE it lowers the work of separation of the boundary. They span 0.16 eV, or 62% of the largest."}, "with_the_guest_left_where_that_cut_finds_it": {"form": "in place of Cu, 0.6 Å beneath the outermost plane of a face, though open to the vacuum", "r²SCAN": {"site_without_the_guest": {"neighbours": "9 Cu at a mean 2.51 Å"}, "guest_to_neighbours_A": {"Cu": [2.42, 2.42, 2.45, 2.45, 2.51, 2.51, 2.52, 2.52, 2.6]}, "largest_move_of_the_host_A": 0.11, "guest_Bader_charge_e": 0.08, "change_in_work_function_eV": 0.02, "segregation_energy_eV": -0.41}, "change_in_work_of_separation_eV_per_guest": {"r²SCAN": -0.25, "PBEsol": -0.22, "RPBE": -0.11}, "at_this_coverage": {"r²SCAN": {"J_m2": -0.06, "percent_of_the_clean_work": -2.2}}, "agreement": "The methods agree on the sign. In r²SCAN, PBEsol and RPBE it lowers the work of this parting, which isn't the easiest. They span 0.14 eV, or 56% of the largest."}}, "structure": {"about": "The lowest form at the boundary, relaxed in r²SCAN, in Å, from the guest outwards. The boundary is normal to z.", "cell": [[5.057, 6.193, 0.0], [-5.057, 6.193, 0.0], [0.0, 0.0, 42.538]], "atoms": "Si 0.00 0.00 0.00; Cu -1.25 -0.23 2.03; Cu 1.26 -0.23 2.04; Cu 1.26 0.53 -2.00; Cu -1.26 0.53 -2.00; Cu -1.25 2.09 0.05; Cu 1.26 2.09 0.05; Cu 1.26 -1.85 -1.03; Cu -1.26 -1.85 -1.02; Cu 0.00 -2.20 1.14; Cu -2.54 0.00 0.01; Cu 2.54 0.00 0.01; Cu 0.00 1.86 2.44; Cu -2.54 -2.24 1.16; Cu 2.55 -2.24 1.16; Cu 0.00 2.66 -2.48; Cu -1.26 -1.51 -3.42; Cu 1.27 -1.51 -3.42; Cu -2.53 1.84 2.43; Cu 2.54 1.84 2.43; Cu 0.00 3.97 1.15; Cu 0.00 -0.30 4.14; Cu 0.00 0.57 -4.13; Cu -1.26 -4.08 0.02; Cu 1.27 -4.07 0.02; Cu -1.26 -2.36 3.34; Cu 1.27 -2.36 3.34; Cu 0.00 -3.55 -2.45; Cu -3.79 -0.24 2.06; Cu -3.79 0.52 -2.00; Cu 3.79 0.52 -2.00; Cu 3.80 -0.24 2.06; Cu -2.53 2.65 -2.45; Cu 2.54 2.65 -2.45; Cu -1.26 4.31 -1.02; Cu 1.26 4.31 -1.02; Cu -2.52 -0.29 4.13; Cu 2.53 -0.29 4.13; Cu -2.52 0.57 -4.12; Cu 2.53 0.57 -4.12; Cu 0.00 -4.34 2.39; Cu -1.26 1.76 4.71; Cu 1.27 1.76 4.71; Cu -1.26 3.84 3.35; Cu 1.27 3.84 3.35; Cu -3.79 -1.51 -3.41; Cu 3.79 -1.51 -3.41; Cu -1.26 2.62 -4.76; Cu 1.27 2.62 -4.76; Cu 0.00 -1.51 -5.58; Cu 0.01 -2.39 5.53; Cu -1.26 -3.57 -4.76; Cu 1.27 -3.57 -4.75; Cu 0.00 -6.19 0.01; Cu -2.52 -1.51 -5.58; Cu 2.53 -1.51 -5.58; Cu -1.26 -0.32 6.28; Cu 1.27 -0.32 6.28; Cu -1.26 0.56 -6.29; Cu 1.27 0.56 -6.29; Cu -2.52 -2.39 5.53; Cu 2.53 -2.39 5.53; Cu -1.25 -4.43 4.71; Cu 1.27 -4.43 4.71; Cu 0.01 3.81 5.53; Cu 0.00 -5.63 -4.12; Cu 0.01 1.74 6.94; Cu 0.00 5.90 4.14; Cu 0.00 4.68 -5.57; Cu -3.78 -0.32 6.28; Cu 3.80 -0.32 6.28; Cu -3.79 0.56 -6.28; Cu 3.80 0.56 -6.28; Cu 0.01 2.62 -6.98; Cu -2.52 1.74 6.94; Cu 2.54 1.74 6.94; Cu 0.01 -3.58 -6.98; Cu -2.52 2.62 -6.98; Cu 2.54 2.62 -6.98; Cu -1.26 -1.51 -7.76; Cu 1.27 -1.51 -7.76; Cu -1.26 -2.40 7.71; Cu 1.27 -2.40 7.71; Cu 0.01 -4.45 6.94; Cu 0.01 -0.33 8.45; Cu 0.01 0.55 -8.47; Cu -1.26 3.79 7.71; Cu 1.27 3.80 7.71; Cu -3.79 -1.51 -7.75; Cu 3.80 -1.51 -7.75; Cu -2.52 -0.33 8.45; Cu 2.54 -0.33 8.45; Cu -2.52 0.56 -8.47; Cu 2.54 0.56 -8.47; Cu -1.25 1.73 9.15; Cu 1.27 1.73 9.15; Cu -1.26 2.62 -9.18; Cu 1.27 2.62 -9.18; Cu -1.26 -3.57 -9.19; Cu 1.27 -3.57 -9.18; Cu 0.01 -1.51 -9.94; Cu 0.01 -5.64 -8.47; Cu 0.01 -2.41 9.90; Cu -1.25 -4.47 9.15; Cu 1.27 -4.47 9.15; Cu 0.01 5.86 8.45; Cu -2.52 -1.51 -9.94; Cu 2.54 -1.51 -9.94; Cu -2.52 -2.41 9.90; Cu 2.54 -2.41 9.90; Cu 0.01 3.78 9.90; Cu -1.25 -0.35 10.63; Cu 1.27 -0.35 10.63; Cu -1.25 0.55 -10.65; Cu 1.27 0.55 -10.65; Cu 0.01 4.68 -9.94; Cu -3.78 -0.35 10.63; Cu 3.80 -0.35 10.63; Cu -3.78 0.55 -10.65; Cu 3.80 0.55 -10.65; Cu 0.01 1.71 11.34; Cu 0.01 2.62 -11.38; Cu -2.52 1.71 11.34; Cu 2.54 1.71 11.34; Cu 0.01 -3.57 -11.38; Cu -2.52 2.62 -11.38; Cu 2.54 2.62 -11.38; Cu 0.01 -4.48 11.34; Cu -1.25 -1.51 -12.14; Cu 1.27 -1.51 -12.14; Cu -1.25 -2.42 12.09; Cu 1.28 -2.42 12.09; Cu -1.25 3.77 12.09; Cu 1.28 3.77 12.09; Cu -3.78 -1.51 -12.14; Cu 3.80 -1.51 -12.14; Cu 0.01 -0.36 12.81; Cu 0.01 0.55 -12.83; Cu -2.52 -0.36 12.81; Cu 2.54 -0.36 12.81; Cu -2.52 0.55 -12.83; Cu 2.54 0.55 -12.83; Cu -1.25 1.70 13.52; Cu 1.28 1.70 13.52; Cu -1.25 2.62 -13.57; Cu 1.28 2.62 -13.57; Cu 0.01 -5.64 -12.83; Cu 0.01 5.83 12.81; Cu -1.25 -3.57 -13.57; Cu 1.28 -3.57 -13.57; Cu -1.25 -4.49 13.52; Cu 1.28 -4.49 13.52; Cu 0.01 -1.52 -14.35; Cu 0.01 -2.43 14.30; Cu -2.51 -1.52 -14.35; Cu 2.54 -1.52 -14.35; Cu -2.51 -2.43 14.30; Cu 2.54 -2.43 14.30; Cu 0.01 3.76 14.30; Cu -1.25 -0.38 14.99; Cu 1.28 -0.38 14.99; Cu -1.25 0.54 -14.99; Cu 1.28 0.54 -14.99; Cu 0.01 4.68 -14.35; Cu -3.78 -0.38 14.99; Cu 3.81 -0.38 14.99; Cu -3.78 0.54 -14.99; Cu 3.81 0.54 -14.99; Cu 0.02 1.69 15.70; Cu 0.02 2.62 -15.75; Cu -2.51 1.69 15.70; Cu 2.54 1.69 15.70; Cu 0.02 -3.58 -15.75; Cu -2.51 2.62 -15.75; Cu 2.54 2.62 -15.75; Cu 0.02 -4.50 15.70; Cu -1.25 -1.54 -16.59; Cu 1.28 -1.54 -16.59; Cu -1.25 -2.45 16.53; Cu 1.28 -2.44 16.53; Cu -1.25 3.75 16.53; Cu 1.28 3.75 16.53; Cu -3.78 -1.54 -16.59; Cu 0.02 0.53 -17.12; Cu 0.02 -0.39 17.15; Cu -1.25 4.66 -16.59; Cu -2.51 0.53 -17.12; Cu 2.55 0.53 -17.12; Cu -2.51 -0.39 17.15; Cu 2.54 -0.39 17.15; Cu -1.25 1.68 17.86; Cu 1.28 1.68 17.86; Cu 0.02 -5.67 -17.12; Cu 0.02 5.80 17.15; Cu -1.25 2.58 -17.94; Cu 1.28 2.58 -17.94; Cu -1.25 -3.61 -17.94; Cu 1.28 -3.61 -17.94; Cu -1.25 -4.51 17.86; Cu 1.28 -4.51 17.86; Cu 0.02 -1.64 -18.91; Cu 0.02 -2.49 18.83; Cu -2.51 -1.64 -18.91; Cu 2.55 -1.64 -18.91; Cu -2.51 -2.49 18.83; Cu 2.54 -2.49 18.83; Cu 0.02 3.70 18.83; Cu -1.25 0.45 -19.20; Cu 1.28 0.45 -19.20; Cu -1.25 -0.37 19.27; Cu 1.28 -0.37 19.27; Cu 0.02 4.55 -18.91; Cu -3.78 0.45 -19.20; Cu 3.81 0.45 -19.20; Cu -3.78 -0.37 19.27; Cu 3.81 -0.37 19.27; Cu 0.02 2.39 -20.13; Cu -1.25 2.00 20.25; Cu 1.28 2.00 20.25; Cu -2.51 2.39 -20.13; Cu 2.55 2.39 -20.13; Cu 0.02 -3.80 -20.13; Cu -1.25 -4.20 20.25; Cu 1.28 -4.20 20.25; Cu 0.02 0.13 -21.23; Cu -2.51 0.13 -21.23; Cu 2.54 0.13 -21.23; Cu -1.25 -1.97 21.26; Cu 1.28 -1.97 21.26; Cu -1.25 4.22 21.26; Cu 1.28 4.22 21.26; Cu 0.02 -6.06 -21.23"}, "run_times": ["relaxations with the learned potential PET-MAD, which propose the guest's sites, 3 runs (108 to 232 atoms): 118 to 476 s each on 16 vCPUs (AMD EPYC, Intel Xeon).", "r²SCAN relaxation, 4 runs (108 to 109 atoms): 94 to 186 s each on 8 vCPUs (AMD EPYC).", "r²SCAN single point, with a search for lower electronic states, in the DFT code, 2 runs (108 atoms): 354 to 399 s each on 16 vCPUs (AMD EPYC).", "PBEsol stresses of the perfect crystal, for its lattice, in the DFT code (1 atoms): 4 s on 16 vCPUs (AMD EPYC).", "PBEsol single point, with a search for lower electronic states, in the DFT code, 2 runs (108 atoms): 319 to 565 s each on 8 vCPUs (AMD EPYC).", "RPBE stresses of the perfect crystal, for its lattice, in the DFT code (1 atoms): 5 s on 16 vCPUs (AMD EPYC).", "RPBE single point, with a search for lower electronic states, in the DFT code, 2 runs (108 atoms): 466 to 529 s each on 8 vCPUs (AMD EPYC).", "r²SCAN relaxation, 11 runs (232 to 233 atoms): 301 to 1,144 s each on 16 vCPUs (AMD EPYC, Intel Xeon, Intel Xeon 6975P-C).", "r²SCAN single point, with a search for lower electronic states, in the DFT code, 2 runs (232 atoms): 106 to 165 s each on one H200.", "r²SCAN single point, with a search for lower electronic states, in the DFT code, 7 runs (232 atoms): 1,184 to 4,205 s each on 32 vCPUs (AMD EPYC, AMD EPYC 9755, Intel Xeon).", "PBEsol single point, with a search for lower electronic states, in the DFT code (232 atoms): 4,396 s on 32 vCPUs (Intel Xeon).", "PBEsol single point, with a search for lower electronic states, in the DFT code (232 atoms): 39 s on one H200.", "RPBE single point, with a search for lower electronic states, in the DFT code (232 atoms): 1,238 s on 32 vCPUs (AMD EPYC 9755).", "RPBE single point, with a search for lower electronic states, in the DFT code, 2 runs (232 atoms): 42 to 58 s each on one H200.", "r²SCAN relaxation (232 atoms): 22 s on one H200.", "r²SCAN relaxation, 3 runs (232 atoms): 278 to 695 s each on 32 vCPUs (AMD EPYC 9755, Intel Xeon).", "r²SCAN relaxation, 2 runs (232 to 233 atoms): 29 to 32 s each on one H100.", "r²SCAN single point, with a search for lower electronic states, in the DFT code, 2 runs (232 atoms): 162 to 163 s each on one H100.", "PBEsol single point, with a search for lower electronic states, in the DFT code, 3 runs (232 atoms): 59 to 66 s each on one H100.", "RPBE single point, with a search for lower electronic states, in the DFT code, 2 runs (232 atoms): 60 to 62 s each on one H100."]}